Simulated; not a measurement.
{"series": "Pairs of Mg on a site of Si with a defect on a site of N in β-Si3N4, at the charge -1", "what_changes": "the partner", "about": "These values are gathered from the members' own records, and the series may have further members that aren't given here. A pair of members is compared in the methods that have both. The methods disagree on it if two put it in opposite orders, each by more than any stated margin, and it's otherwise too close to tell if one is within that margin. Signs are counted likewise. A percentage is null where the mean size is within the margin. Agreement between methods doesn't show that they're right.", "quantities": [{"quantity": "the relaxation volume with the Fermi level tied to the valence band's edge, in Å³", "methods_and_checks": ["Plane-wave PAW DFT, from supercells' stresses, with each method on its own lattice. Against measurements, and as a share of their mean size, HSE06 missed the volumes of 12 dopants in Si, Ge, GaAs and diamond by 20% on average, the pressure shifts of 16 levels in Si, Ge, GaAs and InP by 19%, and the traceless dipoles of 6 defects in Si and diamond by 26%, with every clear sign right. Most of those levels' shifts are largely the band's own. No other host was checked, and so no oxide or nitride."], "members": [{"member": "C on a site of N", "HSE06": 9.6, "DD-r²SCAN": 9.5, "r²SCAN": 9.9}, {"member": "O on a site of N", "HSE06": 7.5, "DD-r²SCAN": 7.2, "r²SCAN": 7.5}, {"member": "a vacancy of N", "HSE06": 3.2, "DD-r²SCAN": 3.2, "r²SCAN": 3.5}], "agreement": {"margin": 0.7, "all methods": {"on_each_member's_sign": {"agree": 3, "disagree": 0}, "on_each_pair's_order": {"agree": 3, "disagree": 0}}, "DD-r²SCAN against HSE06": {"on_each_member's_sign": {"agree": 3, "disagree": 0}, "on_each_pair's_order": {"agree": 3, "disagree": 0}, "mean_difference": -0.133, "mean_absolute_difference_as_percent_of_the_mean_size": 2.0, "mean_absolute_difference_in_changes_between_members_as_percent_of_their_mean_size": 4.7}, "r²SCAN against HSE06": {"on_each_member's_sign": {"agree": 3, "disagree": 0}, "on_each_pair's_order": {"agree": 3, "disagree": 0}, "mean_difference": 0.2, "mean_absolute_difference_as_percent_of_the_mean_size": 3.0, "mean_absolute_difference_in_changes_between_members_as_percent_of_their_mean_size": 4.7}}}]}